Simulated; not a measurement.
{"material": "Fdd2 Sr₃As₄(110) on P6₃mc InN(11-20)", "family": "junctions of semiconductors and insulators", "design": {"substrate": "InN", "film": "Sr3As4", "fit": 1}, "method": "One abrupt interface between two stoichiometric slabs in vacuum, at 0 K, with the film strained to the substrate. Indices are on the axes of each space group's standard setting. Each crystal was relaxed beforehand in r²SCAN+rVV10 in VASP. The learned potential PET-MAD ranked its faces and endings, and with D3 chose the arrangement, and but for magnetic metals and some other magnets set the film's thinning and inner displacements and each slab's far face, which DFT holds as they are. r²SCAN+rVV10 in our DFT code (PAW, 480 eV, dipole correction) relaxed up to 6 Å on each side of the interface, and the same atoms of each slab alone, for up to three pairs of endings. The values are those of the pair with the highest work of separation less the cost of its two cuts, which is the potential's less what the bare slabs gain in DFT. Band edges are those of the unstrained bulk crystals in HSE06, plus any spin–orbit shift from r²SCAN in VASP, lined up by the atoms' potentials in each slab's middle, and followed to the interface along any field there.", "check_against_measurements": {"summary": "The valence offsets were compared with published measurements on 103 pairs, whatever face was measured, and the conduction offsets on 40, many of them derived from measured gaps. They were 0.91 and 0.93 eV off (root mean square). Half of the valence offsets were within 0.38 eV, but 19 missed by over 1 eV, and the worst by 3.9 eV. Sorted afterwards, those with a face that is said to be made neutral by a partly filled plane, or with a warning of a field, did no better than predicting no change, and those with a gap of over 6 eV were about 1.2 eV off. The work and the dipole are unchecked. About a fifth of the library was added after this comparison: most of its magnets, ordered alloys and semimetals, every crystal of over 24 atoms, and those with Pr, Nd or a noble gas.", "properties": {"valence offset": {"bar": "missed, with a mean error in a change of 0.92 eV, against a bar of 0.35 and 1.76 for predicting no change", "least_change_taken_as_resolved": "0.95 eV"}, "conduction offset": {"bar": "missed, with a mean error in a change of 0.70 eV, against a bar of 0.35 and 1.42 for predicting no change", "least_change_taken_as_resolved": "0.95 eV"}}}, "known_limit": "Our DFT code often warns that a k-mesh, which is shifted off Γ, lacks the crystal's symmetry. For 107 bulk crystals with that warning, the HSE06 gaps were within 0.1 eV of VASP's. Its effect on the slabs is untested.", "warnings": ["Nothing tests how far the two crystals would react in time, or whether this interface could be grown. Other faces, endings or oxygen contents can give very different values."], "caution": "Some of these results are doubtful; see the notes after them.", "substrate": {"formula": "InN", "space_group": "P6_3mc", "lattice_lengths_A": [3.54, 3.54, 5.723], "face": "(11-20)", "cells_in_the_ending": 1, "outer_planes_before_relaxing": "In₂N₂, In₂N₂ at 1.8 Å", "on_the_relaxed_bare_face": "each element's outermost atom lies at a depth of 0.0 Å for N and 0.2 Å for In", "hse06_gap_eV": 0.68, "r2scan_rvv10_gap_without_spin_orbit_coupling_eV": 0.04, "spin_orbit_coupling_included": true, "bare_ionisation_energy_eV": 5.96, "bare_electron_affinity_eV": 5.27}, "film": {"formula": "Sr3As4", "space_group": "Fdd2", "lattice_lengths_A": [14.872, 17.891, 5.984], "face": "(110)", "cells_in_the_ending": 1, "outer_planes_before_relaxing": "As, Sr₂ at 0.9 Å, As₃ at 1.8 Å, Sr₂ at 2.8 Å (the cut goes through a plane of As₂, and leaves it partly filled, with As)", "on_the_relaxed_bare_face": "each element's outermost atom lies at a depth of 0.0 Å for As and 0.8 Å for Sr", "note": "The lattice lengths are the unstrained crystal's, and the bare levels the strained film's.", "hse06_gap_eV": 1.13, "r2scan_rvv10_gap_without_spin_orbit_coupling_eV": 0.83, "spin_orbit_coupling_included": true, "bare_ionisation_energy_eV": 4.09, "bare_electron_affinity_eV": 2.96}, "fit": "1 cell of Sr₃As₄(110) on 2 of InN(11-20), with [001] along [1-100], in 70.2 Å² and 160 atoms; the film is strained by +2.5% and −1.6% in the plane and +0.0% along its normal", "values": {"valence_offset_eV": 0.97, "conduction_offset_eV": 1.41, "work_of_separation_J_per_m2": 1.38, "shortest_distance_across_A": 1.94, "interface_dipole_eV": -0.9, "alignment": "a broken gap (type III), with the lower conduction edge in InN and the higher valence edge in Sr₃As₄"}, "standard_errors": {"valence_offset_eV": 0.2, "conduction_offset_eV": 0.2, "interface_dipole_eV": 0.2}, "definitions": {"valence_offset_eV": "The film's valence edge less the substrate's.", "conduction_offset_eV": "The film's conduction edge less the substrate's.", "work_of_separation_J_per_m2": "The energy to part the interface into two relaxed slabs, with the film still strained.", "shortest_distance_across_A": "The shortest distance between an atom of the substrate and one of the film.", "interface_dipole_eV": "How far joining raises the film's levels against the substrate's, from where a common vacuum level puts them.", "standard_errors": "Rough allowances for tied endings, a field in a slab, charge in r²SCAN's bands or a semimetal's gap on the k-mesh. They aren't statistical, and leave out the method's own error."}, "search": ["the learned potential PET-MAD, with D3's dispersion, relaxed 32 placings, and has a work of separation of 1.37 J/m² for this one", "InN ends, before relaxing and in one cell of its face, in In₂N₂, In₂N₂ at 1.8 Å", "Sr₃As₄ ends, before relaxing and in one cell of its face, in As, Sr₂ at 0.9 Å, As₃ at 1.8 Å, Sr₂ at 2.8 Å (the cut goes through a plane of As₂, and leaves it partly filled, with As)"], "other_endings": [], "bonding": "shortest distance across 1.94 Å (As–N, the film's atom first); contacts within 1.17 times their covalent radii and 0.7 Å of both atoms' shortest: As–N 1.4 per nm² at 1.94 Å, Sr–N 4.3 per nm² at 2.45–2.69 Å, As–In 1.4 per nm² at 2.77 Å", "structure": {"cell_A": [[0.0, 6.132, 0.0], [-11.446, 0.0, 0.0], [0.0, 0.0, 60.48]], "symbols": "In In N N In In N N In In N N In In N N In In N N In In N N In In N N In In N N In In N N In In N N In In N N In In N N In In N N In In N N In In N N In In N N In In N N In In N N In In N N In In N N In In N N In In N N In In N N In In N N In In N N In In N N As Sr Sr As As As Sr Sr As As As Sr Sr As As Sr Sr As As As Sr Sr As As As Sr Sr As As Sr Sr As As As Sr Sr As As As Sr Sr As As Sr Sr As As As Sr Sr As As As Sr Sr As", "substrate_atoms": 104, "positions_from_the_learned_potential_A": [[-5.85, 3.88, 8.03], [-2.99, 2.25, 8.03], [-2.15, 4.13, 7.78], [-5.01, 2.0, 7.78], [-5.71, 0.99, 9.53], [-2.85, 5.14, 9.53], [-2.15, 1.03, 9.57], [-5.01, 5.1, 9.58], [-5.72, 4.08, 11.37], [-2.86, 2.05, 11.37], [-2.17, 4.1, 11.33], [-5.03, 2.03, 11.33], [-5.71, 1.02, 13.11], [-2.85, 5.11, 13.11], [-2.16, 1.02, 13.11], [-5.02, 5.11, 13.11], [-5.71, 4.09, 14.88], [-2.85, 2.04, 14.88], [-2.16, 4.09, 14.88], [-5.02, 2.04, 14.88], [-5.71, 1.02, 16.65], [-2.85, 5.11, 16.65], [-2.16, 1.02, 16.65], [-5.02, 5.11, 16.65], [-5.71, 4.09, 18.42], [-2.85, 2.04, 18.42], [-2.16, 4.09, 18.42], [-5.02, 2.04, 18.42], [-5.71, 1.02, 20.19], [-2.85, 5.11, 20.19], [-2.16, 1.02, 20.19], [-5.02, 5.11, 20.19], [-5.71, 4.09, 21.96], [-2.85, 2.04, 21.96], [-2.16, 4.09, 21.96], [-5.02, 2.04, 21.96], [-5.71, 1.02, 23.73], [-2.85, 5.11, 23.73], [-2.16, 1.02, 23.73], [-5.02, 5.11, 23.73], [-5.76, 4.08, 25.46], [-2.85, 2.05, 25.47], [-2.12, 4.07, 25.48], [-5.03, 2.06, 25.49], [-5.73, 1.03, 27.23], [-2.89, 5.11, 27.17], [-2.16, 1.01, 27.22], [-5.06, 5.11, 27.2], [-5.59, 4.05, 29.01], [-3.0, 1.81, 29.04], [-2.23, 3.98, 28.97], [-5.11, 2.01, 29.03], [-0.12, 3.88, 8.03], [-8.71, 2.25, 8.03], [-7.87, 4.13, 7.78], [-10.73, 2.0, 7.78], [-11.44, 0.99, 9.53], [-8.57, 5.14, 9.53], [-7.88, 1.03, 9.57], [-10.74, 5.1, 9.58], [-11.44, 4.08, 11.37], [-8.58, 2.05, 11.37], [-7.89, 4.1, 11.33], [-10.75, 2.03, 11.33], [-11.44, 1.02, 13.11], [-8.57, 5.11, 13.11], [-7.88, 1.02, 13.11], [-10.74, 5.11, 13.11], [-11.44, 4.09, 14.88], [-8.57, 2.04, 14.88], [-7.88, 4.09, 14.88], [-10.74, 2.04, 14.88], [-11.44, 1.02, 16.65], [-8.57, 5.11, 16.65], [-7.88, 1.02, 16.65], [-10.74, 5.11, 16.65], [-11.44, 4.09, 18.42], [-8.57, 2.04, 18.42], [-7.88, 4.09, 18.42], [-10.74, 2.04, 18.42], [-11.44, 1.02, 20.19], [-8.57, 5.11, 20.19], [-7.88, 1.02, 20.19], [-10.74, 5.11, 20.19], [-11.44, 4.09, 21.96], [-8.57, 2.04, 21.96], [-7.88, 4.09, 21.96], [-10.74, 2.04, 21.96], [-11.44, 1.02, 23.73], [-8.57, 5.11, 23.73], [-7.88, 1.02, 23.73], [-10.74, 5.11, 23.73], [-11.39, 4.12, 25.52], [-8.59, 2.04, 25.48], [-7.93, 4.1, 25.57], [-10.74, 2.07, 25.49], [-0.0, 1.11, 27.27], [-8.52, 5.09, 27.43], [-7.9, 1.01, 27.31], [-10.71, 5.21, 27.3], [-0.02, 4.28, 29.04], [-8.67, 2.18, 28.9], [-7.77, 4.09, 29.31], [-10.78, 2.23, 28.99], [-11.07, 3.82, 52.7], [-2.28, 5.07, 51.85], [-8.24, 3.62, 51.73], [-5.12, 3.68, 51.12], [-3.19, 2.14, 51.03], [-10.67, 5.46, 50.94], [-5.62, 0.65, 49.83], [-0.09, 2.24, 50.02], [-0.87, 5.28, 49.0], [-8.33, 2.01, 49.16], [-6.52, 3.74, 49.0], [-3.47, 3.53, 48.1], [-9.24, 5.1, 48.05], [-0.47, 3.61, 47.21], [-4.27, 0.55, 47.07], [-6.97, 2.03, 46.21], [-1.26, 0.47, 46.17], [-9.67, 0.66, 45.28], [-7.82, 5.17, 45.25], [-3.88, 2.19, 45.23], [-10.42, 3.72, 44.28], [-4.71, 5.25, 44.28], [-5.55, 2.18, 43.32], [-1.61, 5.13, 43.32], [-11.21, 0.65, 43.27], [-8.15, 0.47, 42.38], [-2.44, 2.01, 42.34], [-5.15, 0.54, 41.49], [-8.95, 3.62, 41.35], [-0.21, 5.1, 40.49], [-5.94, 3.54, 40.46], [-2.9, 3.73, 39.56], [-1.05, 2.1, 39.53], [-8.56, 5.26, 39.52], [-3.66, 0.65, 38.56], [-9.38, 2.18, 38.56], [-10.23, 5.25, 37.6], [-6.28, 2.07, 37.6], [-4.44, 3.72, 37.55], [-1.38, 3.54, 36.66], [-7.12, 5.07, 36.63], [-9.83, 3.61, 35.77], [-2.12, 0.48, 35.81], [-4.93, 1.99, 34.79], [-10.55, 0.46, 34.74], [-7.59, 0.71, 33.67], [-5.86, 5.06, 33.65], [-1.76, 2.11, 33.98], [-8.15, 3.83, 31.94], [-2.71, 5.15, 33.14], [-3.36, 2.21, 32.14], [-10.97, 5.12, 31.65], [-9.01, 0.7, 31.65], [-5.73, 0.64, 30.97], [-0.39, 1.87, 31.18], [-3.09, 5.2, 30.16]], "relaxed_positions_A": [[-5.85, 3.88, 8.03], [-2.99, 2.25, 8.03], [-2.15, 4.13, 7.78], [-5.01, 2.0, 7.78], [-5.71, 0.99, 9.53], [-2.85, 5.14, 9.53], [-2.15, 1.03, 9.57], [-5.01, 5.1, 9.58], [-5.72, 4.08, 11.37], [-2.86, 2.05, 11.37], [-2.17, 4.1, 11.33], [-5.03, 2.03, 11.33], [-5.71, 1.02, 13.11], [-2.85, 5.11, 13.11], [-2.16, 1.02, 13.11], [-5.02, 5.11, 13.11], [-5.71, 4.09, 14.88], [-2.85, 2.04, 14.88], [-2.16, 4.09, 14.88], [-5.02, 2.04, 14.88], [-5.71, 1.02, 16.65], [-2.85, 5.11, 16.65], [-2.16, 1.02, 16.65], [-5.02, 5.11, 16.65], [-5.71, 4.09, 18.42], [-2.85, 2.04, 18.42], [-2.16, 4.09, 18.42], [-5.02, 2.04, 18.42], [-5.71, 1.02, 20.19], [-2.85, 5.11, 20.19], [-2.16, 1.02, 20.19], [-5.02, 5.11, 20.19], [-5.71, 4.09, 21.96], [-2.85, 2.04, 21.96], [-2.16, 4.09, 21.96], [-5.02, 2.04, 21.96], [-5.71, 1.02, 23.73], [-2.85, 5.11, 23.73], [-2.16, 1.02, 23.73], [-5.02, 5.11, 23.73], [-5.76, 4.07, 25.47], [-2.85, 2.05, 25.49], [-2.11, 4.07, 25.46], [-5.02, 2.05, 25.48], [-5.72, 1.02, 27.24], [-2.87, 5.09, 27.17], [-2.16, 1.0, 27.23], [-5.04, 5.11, 27.18], [-5.57, 4.05, 29.01], [-3.0, 1.79, 29.08], [-2.21, 3.94, 28.96], [-5.12, 2.0, 29.02], [-0.12, 3.88, 8.03], [-8.71, 2.25, 8.03], [-7.87, 4.13, 7.78], [-10.73, 2.0, 7.78], [-11.44, 0.99, 9.53], [-8.57, 5.14, 9.53], [-7.88, 1.03, 9.57], [-10.74, 5.1, 9.58], [-11.44, 4.08, 11.37], [-8.58, 2.05, 11.37], [-7.89, 4.1, 11.33], [-10.75, 2.03, 11.33], [-11.44, 1.02, 13.11], [-8.57, 5.11, 13.11], [-7.88, 1.02, 13.11], [-10.74, 5.11, 13.11], [-11.44, 4.09, 14.88], [-8.57, 2.04, 14.88], [-7.88, 4.09, 14.88], [-10.74, 2.04, 14.88], [-11.44, 1.02, 16.65], [-8.57, 5.11, 16.65], [-7.88, 1.02, 16.65], [-10.74, 5.11, 16.65], [-11.44, 4.09, 18.42], [-8.57, 2.04, 18.42], [-7.88, 4.09, 18.42], [-10.74, 2.04, 18.42], [-11.44, 1.02, 20.19], [-8.57, 5.11, 20.19], [-7.88, 1.02, 20.19], [-10.74, 5.11, 20.19], [-11.44, 4.09, 21.96], [-8.57, 2.04, 21.96], [-7.88, 4.09, 21.96], [-10.74, 2.04, 21.96], [-11.44, 1.02, 23.73], [-8.57, 5.11, 23.73], [-7.88, 1.02, 23.73], [-10.74, 5.11, 23.73], [-11.39, 4.12, 25.53], [-8.59, 2.03, 25.5], [-7.93, 4.1, 25.57], [-10.74, 2.07, 25.48], [-0.0, 1.12, 27.28], [-8.52, 5.09, 27.45], [-7.89, 1.01, 27.31], [-10.7, 5.21, 27.29], [-0.02, 4.29, 29.04], [-8.66, 2.17, 28.93], [-7.76, 4.1, 29.32], [-10.77, 2.24, 28.97], [-11.07, 3.81, 52.71], [-2.27, 5.05, 51.86], [-8.24, 3.61, 51.74], [-5.12, 3.67, 51.13], [-3.19, 2.12, 51.04], [-10.67, 5.44, 50.95], [-5.61, 0.64, 49.84], [-0.09, 2.22, 50.03], [-0.87, 5.27, 49.01], [-8.33, 2.0, 49.17], [-6.52, 3.73, 49.01], [-3.46, 3.52, 48.12], [-9.24, 5.09, 48.06], [-0.47, 3.59, 47.22], [-4.27, 0.54, 47.08], [-6.97, 2.02, 46.22], [-1.26, 0.46, 46.18], [-9.67, 0.65, 45.29], [-7.81, 5.15, 45.26], [-3.88, 2.18, 45.24], [-10.42, 3.7, 44.29], [-4.7, 5.23, 44.29], [-5.55, 2.17, 43.33], [-1.61, 5.12, 43.33], [-11.21, 0.64, 43.28], [-8.15, 0.46, 42.39], [-2.44, 2.0, 42.35], [-5.15, 0.53, 41.5], [-8.94, 3.6, 41.36], [-0.2, 5.09, 40.5], [-5.94, 3.52, 40.47], [-2.9, 3.71, 39.58], [-1.04, 2.09, 39.54], [-8.56, 5.25, 39.53], [-3.65, 0.64, 38.57], [-9.38, 2.17, 38.57], [-10.22, 5.23, 37.61], [-6.28, 2.05, 37.61], [-4.44, 3.7, 37.56], [-1.38, 3.53, 36.67], [-7.12, 5.06, 36.64], [-9.83, 3.59, 35.78], [-2.13, 0.49, 35.8], [-4.89, 2.01, 34.8], [-10.56, 0.45, 34.76], [-7.6, 0.69, 33.69], [-5.85, 5.09, 33.66], [-1.74, 2.12, 33.98], [-8.17, 3.86, 31.97], [-2.7, 5.14, 33.14], [-3.35, 2.23, 32.12], [-10.97, 5.16, 31.62], [-9.01, 0.73, 31.65], [-5.73, 0.65, 30.98], [-0.39, 1.92, 31.17], [-3.11, 5.17, 30.15]], "largest_force_eV_per_A": 0.053}, "notes_on_the_results": {"warnings": ["r²SCAN all but closes InN's gap, so its edges are less sure.", "Sr₃As₄'s bare levels, and so the dipole, are those of its partly filled plane, and may be far from a real surface's. So may the line-up, where the crystals hardly bond.", "In r²SCAN's narrower gaps the two crystals' bands overlap, so charge that passes between them may make the offsets too small.", "The joined cell has rearranged, moving an atom of As in Sr₃As₄ by 1.5 Å, and another search could end elsewhere.", "The crystals have begun to react or mix, and the values include that. These atoms have lost at least half of their shortest bonds to their own crystal, and are bonded to the other: 1 As of Sr₃As₄ (from As to N)."]}, "run_times": ["structure search with the learned potential PET-MAD and D3 (160 atoms): 414 s on 16 vCPUs (AMD EPYC).", "r²SCAN+rVV10 potentials and edges of a bulk crystal in our DFT code, 2 runs (4 to 14 atoms): 4 to 22 s each on 16 vCPUs (AMD EPYC).", "HSE06 band edges of a bulk crystal in our DFT code, 2 runs (4 to 14 atoms): 6 to 25 s each on 16 vCPUs (AMD EPYC).", "r²SCAN+rVV10 relaxation of a slab in our DFT code, 3 runs (56 to 160 atoms): 103 to 716 s each on 16 vCPUs (AMD EPYC).", "r²SCAN+rVV10 single point of a slab in our DFT code, 3 runs (56 to 160 atoms): 36 to 199 s each on 16 vCPUs (AMD EPYC)."]}